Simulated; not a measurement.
{"formula": "Ra2OsH6", "space_group": "Fm-3m", "property": "effective masses", "method": {"name": "r²SCAN without spin–orbit coupling or phonons, as the bare bands' conductivity masses, averaged over each edge's carriers at 300 K", "program": "The DFT code and BoltzTraP2 26.3.1"}, "notes": ["The distance to the next band is the least at one k-point, among the states within 0.1 eV of the edge.", "Spin–orbit coupling on its heavy atoms can change the masses markedly.", "Spin–orbit coupling splits a degenerate valence top, and in our tests on nine cubic crystals made the holes' density-of-states mass 1.8 times lighter.", "The remaining notes are on the crystal's structure and ground state.", "Nearly all the compounds of Ra from which the hull is built are copies of like elements' compounds, so a missing competing phase is likelier than usual.", "The gap in r²SCAN is typically 20 to 30% too narrow, by our tests."], "caution": "Some of these results are doubtful; see the notes after them.", "values": {"electron_mass_mₑ": 1.2, "electron_density_of_states_mass_mₑ": 7.1, "effective_density_of_conduction_states_at_300_K_per_cm3": 4.8e+20, "conduction_bottom_at": "W", "distance_to_the_next_conduction_band_eV": 0.68, "hole_mass_mₑ": 4.1, "hole_density_of_states_mass_mₑ": 8.0, "effective_density_of_valence_states_at_300_K_per_cm3": 5.7e+20, "valence_top_at": "Γ", "distance_to_the_next_valence_band_eV": 0.0}, "structure": {"cell": {"a": 8.281}, "sites": [["Ra", "8c", 0.25, 0.25, 0.25], ["Os", "4a", 0, 0, 0], ["H", "24e", 0.2095, 0, 0]], "relaxed_in": "r²SCAN", "starting_structure": "a guess, made by putting other elements into another crystal's structure, with its cell estimated from like compounds, by learned potentials and a fit to DFT's volumes"}, "ground_state": {"method": "r²SCAN", "program": "dft", "energy_above_hull_meV_per_atom": 0, "magnetic_order": "none"}, "notes_on_the_results": {"notes": ["Three bands meet at the valence top, to within 5 meV."], "on_the_method": {"known_error": "We have no test on bands as narrow as its holes', whose masses depend strongly on the functional, and whose real carriers often hop as small polarons."}}, "run_times": {"this_property": ["r²SCAN single point with band energies, 5 runs (9 atoms, 4×4×4 k-mesh): from 5 s (bands at 1 k-point) to 25 s (bands at 184 k-points) on 4 vCPUs (Intel Xeon), summing to 71 s.", "r²SCAN single point with band energies, 2 runs (9 atoms, 4×4×4 k-mesh, bands at 320 k-points): 8 to 15 s each on 16 vCPUs (Intel Xeon).", "BoltzTraP2, band interpolation and Boltzmann transport (9 atoms, 4 bands, 382 irreducible k-points): 11 s on 4 vCPUs (Intel Xeon).", "Together these used 12 vCPU-minutes."]}}